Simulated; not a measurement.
{"formula": "TeAt2", "space_group": "P1", "property": "electric field gradients and quadrupole couplings", "method": {"name": "r²SCAN+rVV10", "program": "dft", "known_error": "In our tests on 74 crystals, 83 quadrupole couplings of various elements lay typically 10% from the measured ones, and within 25% four times in five, though small ones can be far off."}, "notes": ["The gradients are for atoms at rest. Vzz is the tensor's principal value of largest size. A site's number counts its element's sites in the structure's order.", "Spin–orbit coupling is left out, which can move the gradients at and beside Te and At. In our tests it moved some heavy elements' by next to nothing, and Bi's in Bi₂Se₃ by over half.", "The remaining notes are on the crystal's structure and ground state.", "Nearly all the compounds of At from which the hull is built are copies of like elements' compounds, so a missing competing phase is likelier than usual.", "Spin–orbit coupling, left out unless a result names it, is strong in At. In our r²SCAN tests it raised four astatides' formation energies by 0.2 eV per At atom, lowered KAtF₄'s by as much, and narrowed the astatides' gaps by up to 0.9 eV.", "The gap in r²SCAN+rVV10 is typically 20 to 30% too narrow, by our tests.", "With spin–orbit coupling a gap in r²SCAN+rVV10 is usually too narrow, so it needn't be nearer the real one than the gap without."], "structure": {"cell": {"a": 6.527, "b": 6.745, "c": 8.815, "alpha": 78.32, "beta": 84.15, "gamma": 59.09}, "sites": [["Te", "1a", 0, 0, 0], ["Te", "1a", -0.0004, 0.2681, 0.7107], ["At", "1a", 0.0878, 0.5878, 0.3539], ["At", "1a", 0.5493, 0.4267, 0.5707], ["At", "1a", 0.55, 0.2894, 0.1389], ["At", "1a", 0.932, 0.668, 0.8548]], "relaxed_in": "r²SCAN+rVV10", "starting_structure": "a guess, made by putting other elements into another crystal's structure, with its cell estimated from like compounds, by learned potentials and a fit to DFT's volumes"}, "values": {"sites": {"Te1": {"Vzz_1e21_V_per_m2": -39.4, "asymmetry": 0.72}, "Te2": {"Vzz_1e21_V_per_m2": -39.2, "asymmetry": 0.72}, "At1": {"Vzz_1e21_V_per_m2": -65.0, "asymmetry": 0.05, "Vzz_axis": "at 79° to its shortest bond (to At)"}, "At2": {"Vzz_1e21_V_per_m2": 277, "asymmetry": 0.06, "Vzz_axis": "towards a neighbouring Te"}, "At3": {"Vzz_1e21_V_per_m2": 277, "asymmetry": 0.06, "Vzz_axis": "towards a neighbouring Te"}, "At4": {"Vzz_1e21_V_per_m2": 270, "asymmetry": 0.0, "Vzz_axis": "towards a neighbouring Te"}}}, "ground_state": {"method": "r²SCAN+rVV10", "program": "dft", "energy_above_hull_meV_per_atom": 69, "magnetic_order": "none"}, "notes_on_the_results": {"notes": ["By Löwdin's projections, At2's p orbital along the axis of Vzz holds 1.10 electrons, and the two across it 1.95 each on average; At3's p orbital along the axis of Vzz holds 1.10 electrons, and the two across it 1.95 each on average; At4's p orbital along the axis of Vzz holds 1.11 electrons, and the two across it 1.94 each on average. These counts move charge from anions to cations, so they compare only between sites with like neighbours, and to about 0.03 electron. In our tests such counts followed large changes of a gradient, but not always those of about 10%.", "We haven't compared a gradient at At1, At2, At3 and At4 with measurement, so the known error doesn't cover it.", "The remaining notes are on the crystal's structure and ground state.", "The crystal's structure is within 0.1 Å of space group C2.", "Another structure of this formula, one built by analogy with a form of TeBr₂, in space group P1, made of separate Te₂At₄ molecules, lies 36 meV per atom below the crystal."]}, "run_times": {"this_property": ["r²SCAN+rVV10 single point with electric field gradients (6 atoms, 144 k-points): 28 s on 16 vCPUs (Intel Xeon).", "r²SCAN+rVV10 single point (6 atoms, 144 k-points): 42 s on 16 vCPUs (Intel Xeon).", "Together these used 19 vCPU-minutes."]}}